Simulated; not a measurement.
{"material": "Fm-3m MnSe(100) on P-4m2 InGaP₂(001) [zincblende (100)]", "family": "junctions of semiconductors and insulators", "design": {"substrate": "InGaP2", "film": "MnSe", "fit": 1}, "method": "One abrupt interface between two stoichiometric slabs in vacuum, at 0 K, with the film strained to the substrate. Indices are on the axes of each space group's standard setting. Each crystal was relaxed beforehand in r²SCAN+rVV10 in VASP. The learned potential PET-MAD ranked its faces and endings, and with D3 chose the arrangement, and but for magnetic metals and some other magnets set the film's thinning and inner displacements and each slab's far face, which DFT holds as they are. r²SCAN+rVV10 in our DFT code (PAW, 480 eV, dipole correction) relaxed up to 6 Å on each side of the interface, and the same atoms of each slab alone, for up to three pairs of endings. The values are those of the pair with the highest work of separation less the cost of its two cuts, which is the potential's less what the bare slabs gain in DFT. A further search with PET-MAD and D3 then tried InGaP₂(001) with endings that keep alternate atoms of a plane, as on a chessboard. Its best pair of endings was relaxed in the same way, with its next if that was within 0.5 J/m², unless the potential put them over 1.5 J/m² behind the first search's best. They're ranked against single points of the first search's leading pair on that build, whose relaxed bare film they use where they share it. In that ranking the cuts' costs are from the bare slabs' DFT energies. Any lead of under 0.4 J/m² then counts as a tie, as does one against a further pair that rests on the cost of a slab whose two faces are unlike. Band edges are those of the unstrained bulk crystals in HSE06, plus any spin–orbit shift, lined up by the atoms' potentials in each slab's middle, and followed to the interface along any field there. The spin–orbit shifts of InGaP₂ and MnSe are from r²SCAN in VASP.", "check_against_measurements": {"summary": "The valence offsets were compared with published measurements on 103 pairs, whatever face was measured, and the conduction offsets on 40, many of them derived from measured gaps. They were 0.91 and 0.93 eV off (root mean square). Half of the valence offsets were within 0.38 eV, but 19 missed by over 1 eV, and the worst by 3.9 eV. Sorted afterwards, those with a face that is said to be made neutral by a partly filled plane, or with a warning of a field, did no better than predicting no change, and those with a gap of over 6 eV were about 1.2 eV off. The work and the dipole are unchecked. About a fifth of the library was added after this comparison: most of its magnets, ordered alloys and semimetals, every crystal of over 24 atoms, and those with Pr, Nd or a noble gas.", "properties": {"valence offset": {"bar": "missed, with a mean error in a change of 0.92 eV, against a bar of 0.35 and 1.76 for predicting no change", "least_change_taken_as_resolved": "0.95 eV"}, "conduction offset": {"bar": "missed, with a mean error in a change of 0.70 eV, against a bar of 0.35 and 1.42 for predicting no change", "least_change_taken_as_resolved": "0.95 eV"}}}, "known_limit": "Our DFT code often warns that a k-mesh, which is shifted off Γ, lacks the crystal's symmetry. For 107 bulk crystals with that warning, the HSE06 gaps were within 0.1 eV of VASP's. Its effect on the slabs is untested.", "warnings": ["HSE06 can miss a magnet's gap by over 1 eV. It makes those of iron(III)'s and chromium(III)'s oxides too wide, and those of manganese(II)'s compounds too narrow.", "Under this face, InGaP₂'s ordered cell has planes with unlike shares of In and Ga, where a random alloy's are alike. So its bare levels and the values belong to this ordering and ending, and needn't be the alloy's.", "InGaP₂ is a small ordered cell, which stands for a crystal whose mixed atoms are usually disordered. Its gap and band edges may differ from a random one's by a few tenths of an eV.", "Nothing tests how far the two crystals would react in time, or whether this interface could be grown. Other faces, endings or oxygen contents can give very different values."], "caution": "Some of these results are doubtful; see the notes after them.", "substrate": {"formula": "InGaP2", "space_group": "P-4m2", "lattice_lengths_A": [3.985, 3.985, 5.709], "face": "(001)", "cells_in_the_ending": 2, "outer_planes_before_relaxing": "Ga, P₂ at 1.3 Å, In₂ at 2.9 Å", "on_the_relaxed_bare_face": "each element's outermost atom lies at a depth of 0.0 Å for Ga, 0.1 Å for P and 1.7 Å for In", "hse06_gap_eV": 1.78, "r2scan_rvv10_gap_without_spin_orbit_coupling_eV": 1.39, "spin_orbit_coupling_included": true, "bare_ionisation_energy_eV": 5.33, "bare_electron_affinity_eV": 3.55}, "film": {"formula": "MnSe", "space_group": "Fm-3m", "lattice_lengths_A": [5.398, 5.398, 5.398], "face": "(100)", "cells_in_the_ending": 1, "outer_planes_before_relaxing": "Mn₂Se₂, Mn₂Se₂ at 2.7 Å", "on_the_relaxed_bare_face": "each element's outermost atom lies at a depth of 0.0 Å for Se and 0.2 Å for Mn", "space_group_note": "The group is that without the spins. The cell was relaxed in a magnetic order of lower symmetry.", "note": "The lattice lengths are the unstrained crystal's, and the bare levels the strained film's.", "hse06_gap_eV": 2.2, "r2scan_rvv10_gap_without_spin_orbit_coupling_eV": 1.45, "spin_orbit_coupling_included": true, "bare_ionisation_energy_eV": 4.9, "bare_electron_affinity_eV": 2.71}, "fit": "2 cells of MnSe(100) on 4 of InGaP₂(001), with [011] along [010], in 63.5 Å² and 136 atoms; the film is strained by +4.5% and +4.3% in the plane and −2.1% along its normal", "values": {"valence_offset_eV": -0.06, "conduction_offset_eV": 0.35, "work_of_separation_J_per_m2": 1.18, "shortest_distance_across_A": 2.54, "interface_dipole_eV": -0.49, "alignment": "between types I and II, as the two valence edges are nearly level"}, "standard_errors": {"work_of_separation_J_per_m2": 0.02, "valence_offset_eV": 0.04, "conduction_offset_eV": 0.04, "interface_dipole_eV": 0.25, "shortest_distance_across_A": 0.04}, "definitions": {"valence_offset_eV": "The film's valence edge less the substrate's.", "conduction_offset_eV": "The film's conduction edge less the substrate's.", "work_of_separation_J_per_m2": "The energy to part the interface into two relaxed slabs, with the film still strained.", "shortest_distance_across_A": "The shortest distance between an atom of the substrate and one of the film.", "interface_dipole_eV": "How far joining raises the film's levels against the substrate's, from where a common vacuum level puts them.", "standard_errors": "Rough allowances for tied endings, a field in a slab, charge in r²SCAN's bands or a semimetal's gap on the k-mesh. They aren't statistical, and leave out the method's own error."}, "search": ["the learned potential PET-MAD, with D3's dispersion, relaxed 32 placings of 2 pairs of endings in its first search and 32 more in its further one, and has a work of separation of 1.03 J/m² for the reported placing", "InGaP₂(001) is made neutral by a partly filled outer plane, and ends, before relaxing and in 2 cells of its face, in Ga, P₂ at 1.3 Å, In₂ at 2.9 Å", "MnSe ends, before relaxing and in one cell of its face, in Mn₂Se₂, Mn₂Se₂ at 2.7 Å", "InGaP₂'s indices are on its ordered cell's axes, and its (001) is the (100) face of its parent zincblende", "the potential has no spin, and was given Mg in place of Mn"], "other_endings": null, "bonding": "shortest distance across 2.54 Å (Mn–P, the film's atom first); contacts within 1.17 times their covalent radii and 0.7 Å of both atoms' shortest: Mn–P 6.3 per nm² at 2.54 Å, Se–Ga 6.3 per nm² at 2.66 Å, Mn–Ga 6.3 per nm² at 2.98–2.99 Å", "magnetism": ["bulk MnSe is antiferromagnetic, with 4.4 µB on Mn, which came lowest from 3 collinear starts in VASP's r²SCAN before it was relaxed, by 59 meV for each magnetic atom; longer and non-collinear orders weren't tried, and the real crystal's may differ", "in our DFT code's spheres, which differ from VASP's, its magnetic atoms nearest the interface have 4.2 to 4.3 µB on Mn, against 4.4 µB on Mn at the bare face; inside the slab they have 4.4 µB on Mn", "MnSe's cells are counted as magnetic ones, and its slab's moments needn't cancel", "MnSe's spin–orbit shifts are for one arbitrary direction of its spins", "with spins started as in the bulk, the joined cell has 0.0 µB, and its parts 0.0"], "moments_of_the_structures_atoms_bohr_magnetons": [0.0, -0.0, -0.0, 0.0, 0.0, 0.0, 0.0, -0.0, -0.0, -0.0, 0.0, -0.0, -0.0, -0.0, -0.0, -0.0, -0.0, 0.0, -0.0, 0.0, 0.0, 0.0, 0.0, 0.0, 0.0, -0.0, 0.0, -0.01, -0.01, -0.0, -0.01, -0.01, 0.0, -0.0, -0.0, -0.0, -0.0, -0.0, -0.0, -0.0, -0.0, 0.0, -0.0, 0.0, 0.0, 0.0, 0.0, 0.0, 0.0, -0.0, 0.0, -0.0, -0.0, -0.0, -0.0, -0.0, -0.0, 0.0, -0.0, 0.01, 0.01, 0.0, 0.01, 0.01, 4.39, 0.01, -4.39, -0.01, 4.42, -0.01, -4.42, 0.01, 4.38, 0.0, -4.38, -0.0, 4.38, -0.0, -4.38, 0.0, 4.38, 0.0, -4.38, -0.0, 4.38, 0.0, -4.38, 0.0, 4.37, -0.0, -4.38, 0.0, 4.35, -0.01, -4.35, -0.0, 4.25, -0.01, -4.25, 0.01, 4.39, 0.01, -4.39, -0.01, 4.42, -0.01, -4.42, 0.01, 4.38, 0.0, -4.38, -0.0, 4.38, -0.0, -4.38, 0.0, 4.38, 0.0, -4.38, -0.0, 4.38, -0.0, -4.38, -0.0, 4.38, -0.0, -4.37, 0.0, 4.35, 0.0, -4.35, 0.01, 4.26, -0.01, -4.26, 0.01], "structure": {"cell_A": [[0.0, 7.969, 0.0], [-7.969, 0.0, 0.0], [0.0, 0.0, 57.6]], "symbols": "Ga P P In In P P Ga Ga P P In In P P Ga Ga P P In In P P Ga Ga P P In In P P Ga Ga P P In In P P Ga Ga P P In In P P Ga Ga P P In In P P Ga Ga P P In In P P Ga Mn Se Mn Se Mn Se Mn Se Mn Se Mn Se Mn Se Mn Se Mn Se Mn Se Mn Se Mn Se Mn Se Mn Se Mn Se Mn Se Mn Se Mn Se Mn Se Mn Se Mn Se Mn Se Mn Se Mn Se Mn Se Mn Se Mn Se Mn Se Mn Se Mn Se Mn Se Mn Se Mn Se Mn Se Mn Se Mn Se", "substrate_atoms": 64, "positions_from_the_learned_potential_A": [[-1.99, 5.98, 6.63], [-5.98, 4.18, 6.71], [-1.99, 3.79, 6.71], [-0.0, 7.97, 8.35], [-0.0, 3.98, 8.35], [-7.97, 5.97, 9.91], [-0.0, 1.99, 9.91], [-1.99, 5.98, 11.21], [-1.99, 1.99, 11.21], [-5.98, 3.98, 12.52], [-1.99, 3.98, 12.52], [0.0, 0.0, 14.06], [0.0, 3.98, 14.06], [0.0, 5.98, 15.61], [0.0, 1.99, 15.61], [-1.99, 5.98, 16.92], [-1.99, 1.99, 16.92], [-5.98, 3.98, 18.23], [-1.99, 3.98, 18.23], [0.0, 0.0, 19.77], [0.0, 3.98, 19.77], [0.0, 5.98, 21.32], [0.0, 1.99, 21.32], [-1.99, 5.98, 22.63], [-1.99, 1.99, 22.63], [-5.98, 3.99, 23.92], [-1.99, 3.98, 23.92], [-7.97, 0.0, 25.48], [-7.97, 3.98, 25.48], [-0.16, 5.98, 27.03], [-7.8, 1.99, 27.03], [-1.99, 1.99, 27.7], [-5.98, 1.99, 6.63], [-1.99, 0.19, 6.71], [-5.98, 7.78, 6.71], [-3.99, 3.98, 8.35], [-3.99, 7.97, 8.35], [-3.98, 1.99, 9.91], [-3.99, 5.97, 9.91], [-5.98, 1.99, 11.21], [-5.98, 5.98, 11.21], [-1.99, 0.0, 12.52], [-5.98, 0.0, 12.52], [-3.98, 3.98, 14.06], [-3.98, 0.0, 14.06], [-3.98, 1.99, 15.61], [-3.98, 5.98, 15.61], [-5.98, 1.99, 16.92], [-5.98, 5.98, 16.92], [-1.99, 0.0, 18.23], [-5.98, 0.0, 18.23], [-3.98, 3.98, 19.77], [-3.98, 0.0, 19.77], [-3.98, 1.99, 21.32], [-3.98, 5.98, 21.32], [-5.98, 1.99, 22.63], [-5.98, 5.98, 22.63], [-1.99, 0.0, 23.92], [-5.98, 7.97, 23.92], [-3.98, 3.99, 25.48], [-3.98, 7.97, 25.48], [-4.15, 1.99, 27.03], [-3.82, 5.98, 27.03], [-5.98, 5.98, 27.7], [-4.0, 2.0, 50.77], [-2.01, 7.97, 50.97], [-0.01, 2.0, 50.77], [-5.99, 0.0, 50.97], [-2.01, 0.01, 48.27], [-0.02, 1.99, 48.18], [-5.99, 0.01, 48.27], [-4.0, 1.99, 48.18], [-0.02, 2.0, 45.54], [-5.99, 0.0, 45.54], [-4.0, 2.0, 45.54], [-2.01, 0.0, 45.54], [-5.99, 0.0, 42.9], [-4.0, 2.0, 42.9], [-2.0, 0.0, 42.9], [-0.01, 2.0, 42.9], [-3.99, 2.0, 40.25], [-2.0, 0.0, 40.25], [-0.01, 2.0, 40.25], [-5.98, 0.0, 40.25], [-1.99, 0.0, 37.61], [-0.0, 2.0, 37.61], [-5.98, 0.0, 37.61], [-3.99, 2.0, 37.61], [-7.97, 2.0, 34.97], [-5.97, 0.0, 34.97], [-3.98, 2.0, 34.97], [-1.99, 0.0, 34.97], [-5.97, 7.88, 32.31], [-4.04, 1.99, 32.28], [-1.99, 0.1, 32.31], [-7.91, 1.99, 32.28], [-4.26, 2.0, 29.65], [-1.99, 0.13, 29.62], [-0.27, 5.98, 29.65], [-5.97, 7.85, 29.62], [-4.0, 5.99, 50.77], [-2.01, 3.98, 50.97], [-0.01, 5.99, 50.77], [-5.99, 3.99, 50.97], [-2.01, 3.99, 48.27], [-0.02, 5.98, 48.18], [-5.99, 3.99, 48.27], [-4.0, 5.98, 48.18], [-0.02, 5.98, 45.54], [-5.99, 3.99, 45.54], [-4.0, 5.98, 45.54], [-2.01, 3.99, 45.54], [-5.99, 3.99, 42.9], [-4.0, 5.98, 42.9], [-2.0, 3.99, 42.9], [-0.01, 5.98, 42.9], [-3.99, 5.98, 40.25], [-2.0, 3.99, 40.25], [-0.01, 5.98, 40.25], [-5.98, 3.99, 40.25], [-1.99, 3.99, 37.61], [-0.0, 5.98, 37.61], [-5.98, 3.99, 37.61], [-3.99, 5.98, 37.61], [-7.97, 5.98, 34.97], [-5.97, 3.99, 34.97], [-3.98, 5.98, 34.97], [-1.99, 3.99, 34.97], [-5.97, 4.09, 32.31], [-3.92, 5.98, 32.28], [-1.99, 3.89, 32.31], [-0.06, 5.98, 32.28], [-3.71, 5.99, 29.65], [-2.0, 3.86, 29.62], [-7.69, 2.0, 29.65], [-5.98, 4.11, 29.63]], "relaxed_positions_A": [[-1.99, 5.98, 6.63], [-5.98, 4.18, 6.71], [-1.99, 3.79, 6.71], [-0.0, 7.97, 8.35], [-0.0, 3.98, 8.35], [-7.97, 5.97, 9.91], [-0.0, 1.99, 9.91], [-1.99, 5.98, 11.21], [-1.99, 1.99, 11.21], [-5.98, 3.98, 12.52], [-1.99, 3.98, 12.52], [0.0, 0.0, 14.06], [0.0, 3.98, 14.06], [0.0, 5.98, 15.61], [0.0, 1.99, 15.61], [-1.99, 5.98, 16.92], [-1.99, 1.99, 16.92], [-5.98, 3.98, 18.23], [-1.99, 3.98, 18.23], [0.0, 0.0, 19.77], [0.0, 3.98, 19.77], [0.0, 5.98, 21.32], [0.0, 1.99, 21.32], [-1.99, 5.98, 22.63], [-1.99, 1.99, 22.63], [-5.98, 3.99, 23.94], [-1.99, 3.98, 23.95], [-7.97, -0.0, 25.51], [-7.97, 3.98, 25.51], [-0.18, 5.98, 27.07], [-7.79, 1.99, 27.07], [-1.99, 1.99, 27.76], [-5.98, 1.99, 6.63], [-1.99, 0.19, 6.71], [-5.98, 7.78, 6.71], [-3.99, 3.98, 8.35], [-3.99, 7.97, 8.35], [-3.98, 1.99, 9.91], [-3.99, 5.97, 9.91], [-5.98, 1.99, 11.21], [-5.98, 5.98, 11.21], [-1.99, 0.0, 12.52], [-5.98, 0.0, 12.52], [-3.98, 3.98, 14.06], [-3.98, 0.0, 14.06], [-3.98, 1.99, 15.61], [-3.98, 5.98, 15.61], [-5.98, 1.99, 16.92], [-5.98, 5.98, 16.92], [-1.99, 0.0, 18.23], [-5.98, 0.0, 18.23], [-3.98, 3.98, 19.77], [-3.98, 0.0, 19.77], [-3.98, 1.99, 21.32], [-3.98, 5.98, 21.32], [-5.98, 1.99, 22.63], [-5.98, 5.98, 22.63], [-1.99, 0.0, 23.95], [-5.98, 7.96, 23.95], [-3.98, 3.99, 25.51], [-3.98, 7.97, 25.51], [-4.16, 1.99, 27.07], [-3.8, 5.98, 27.07], [-5.97, 5.98, 27.76], [-4.02, 2.0, 50.67], [-2.03, 7.97, 50.87], [-0.04, 2.0, 50.67], [-6.02, -0.0, 50.87], [-2.03, 0.0, 48.17], [-0.04, 1.99, 48.08], [-6.02, 0.0, 48.17], [-4.02, 1.99, 48.08], [-0.04, 1.99, 45.44], [-6.02, 0.0, 45.44], [-4.03, 1.99, 45.44], [-2.03, 0.0, 45.44], [-6.01, 0.0, 42.79], [-4.02, 1.99, 42.79], [-2.03, 0.0, 42.79], [-0.04, 1.99, 42.79], [-4.02, 1.99, 40.15], [-2.02, 0.0, 40.15], [-0.03, 1.99, 40.15], [-6.01, 0.0, 40.15], [-2.02, 0.0, 37.51], [-0.03, 1.99, 37.51], [-6.0, 0.0, 37.51], [-4.01, 1.99, 37.51], [-7.99, 1.99, 34.87], [-6.0, 0.0, 34.87], [-4.01, 1.99, 34.87], [-2.01, 0.0, 34.87], [-5.98, 7.88, 32.25], [-4.04, 1.99, 32.22], [-1.99, 0.1, 32.25], [-7.93, 2.0, 32.23], [-4.33, 2.0, 29.6], [-1.98, 0.11, 29.64], [-0.35, 5.98, 29.6], [-5.97, 7.87, 29.64], [-4.02, 5.98, 50.67], [-2.03, 3.98, 50.87], [-0.04, 5.99, 50.67], [-6.02, 3.98, 50.87], [-2.03, 3.99, 48.17], [-0.04, 5.98, 48.08], [-6.02, 3.99, 48.17], [-4.02, 5.98, 48.08], [-0.04, 5.98, 45.44], [-6.02, 3.99, 45.44], [-4.03, 5.98, 45.44], [-2.03, 3.99, 45.44], [-6.01, 3.99, 42.79], [-4.02, 5.98, 42.79], [-2.03, 3.99, 42.79], [-0.04, 5.98, 42.79], [-4.02, 5.98, 40.15], [-2.02, 3.99, 40.15], [-0.03, 5.98, 40.15], [-6.01, 3.99, 40.15], [-2.02, 3.99, 37.51], [-0.03, 5.98, 37.51], [-6.0, 3.99, 37.51], [-4.01, 5.98, 37.51], [-7.99, 5.98, 34.87], [-6.0, 3.99, 34.87], [-4.01, 5.98, 34.87], [-2.01, 3.99, 34.87], [-5.98, 4.08, 32.25], [-3.94, 5.98, 32.23], [-1.99, 3.9, 32.25], [-0.06, 5.98, 32.22], [-3.61, 5.98, 29.6], [-1.99, 3.88, 29.64], [-7.59, 1.99, 29.6], [-5.98, 4.09, 29.64]], "largest_force_eV_per_A": 0.056}, "notes_on_the_results": {"warnings": ["InGaP₂'s bare levels, and so the dipole, are those of its partly filled plane, and may be far from a real surface's. So may the line-up, where the crystals hardly bond.", "Another arrangement ties with the reported one, so its values could have come first."], "why_null": "Values of other_endings that aren't known to be sound are left out."}, "run_times": ["structure search with the learned potential PET-MAD and D3 (136 atoms): 266 s on 16 vCPUs (AMD EPYC).", "r²SCAN+rVV10 potentials and edges of a bulk crystal in our DFT code, 2 runs (4 atoms): 5 to 10 s each on 16 vCPUs (AMD EPYC).", "HSE06 band edges of a bulk crystal in our DFT code, 2 runs (4 atoms): 8 to 18 s each on 16 vCPUs (AMD EPYC).", "r²SCAN+rVV10 relaxation of a slab in our DFT code, 5 runs (64 to 136 atoms): 39 to 706 s each on 16 vCPUs (AMD EPYC).", "r²SCAN+rVV10 single point of a slab in our DFT code, 2 runs (136 atoms): 266 to 525 s each on 60 vCPUs (AMD EPYC).", "r²SCAN+rVV10 single point of a slab in our DFT code, 3 runs (64 to 72 atoms): 42 to 290 s each on 16 vCPUs (AMD EPYC, Intel Xeon).", "structure search with the learned potential PET-MAD and D3 (136 atoms): 339 s on 16 vCPUs (AMD EPYC).", "r²SCAN+rVV10 single point of a slab, with spin, in our DFT code, 3 runs (136 atoms): 242 to 398 s each on 32 vCPUs (AMD EPYC, Intel Xeon).", "r²SCAN+rVV10 single point of a slab in our DFT code, 3 runs (64 atoms): 66 to 244 s each on 8 vCPUs (AMD EPYC, Intel Xeon).", "r²SCAN+rVV10 single point of a slab, with spin, in our DFT code (72 atoms): 132 s on 16 vCPUs (AMD EPYC).", "potentials and band edges of a bulk crystal in our DFT code, in r²SCAN+rVV10, 2 runs (4 atoms): 3 to 4 s each on 16 vCPUs (AMD EPYC).", "r²SCAN+rVV10 relaxation of a slab in our DFT code, 2 runs (136 atoms): 268 to 1,800 s each on 32 vCPUs (AMD EPYC, Intel Xeon).", "r²SCAN+rVV10 relaxation of a slab in our DFT code, 2 runs (64 atoms): 75 to 147 s each on 8 vCPUs (AMD EPYC, Intel Xeon).", "energies of bare slabs, with their faces cut and relaxed, in the learned potential PET-MAD with D3, 2 runs (64 atoms): 21 to 33 s each on 4 vCPUs (AMD EPYC).", "HSE06 band edges of InGaP₂, at listed points and over the zone, in our DFT code (4 atoms): 10 s on 16 vCPUs (Intel Xeon).", "HSE06 band edges of MnSe, at listed points and over the zone, in our DFT code (4 atoms): 13 s on 16 vCPUs (AMD EPYC)."]}